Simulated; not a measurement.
{"series": "On FeCl₂(10-14), one Fe atom takes 1 of a neutral base", "what_changes": "the ligand", "about": "These values are gathered from the members' own records, and the series may have further members that aren't given here. A pair of members is compared in the methods that have both. The methods disagree on it if two put it in opposite orders, each by more than any stated margin, and it's otherwise too close to tell if one is within that margin. Signs are counted likewise. A percentage is null where the mean size is within the margin. Agreement between methods doesn't show that they're right.", "quantities": [{"quantity": "the energy to take up the last ligand, in eV", "methods_and_checks": ["A model of a step in thermal atomic layer etching. Materials and reagents are varied systematically, so this pair needn't be a known or workable etch. Each value is the energy of its equation's right side less the left, so a large positive one is a very unfavourable step. What isn't in square brackets is a gas. Each gas is the one written molecule, though some would condense or form dimers, as those of Al and Ga do strongly. Plane-wave PAW DFT, with no zero-point terms. Learned potentials proposed the structures, r²SCAN+rVV10 converged them, and any other method is a single point on those. RPBE has no dispersion term, so can put a state that dispersion binds, as it does a large adsorbed molecule, far too high. This sort of step hasn't been checked against measurements on surfaces. With two or more ligands on the atom, one search alone can miss a far lower form. "], "members": [{"member": "CH₃CN", "note": "[surface] + CH₃CN → [Fe with 1 CH₃CN]. HSE06-D3(BJ), RPBE and rev-vdW-DF2 are less sure here. Its own record lists a doubt.", "r²SCAN+rVV10": -0.81, "HSE06-D3(BJ)": -0.78, "rev-vdW-DF2": -0.69, "RPBE": -0.3}, {"member": "CO", "note": "[surface] + CO → [Fe with 1 CO]. In r²SCAN+rVV10 another spin of the surface lies within 0.3 eV, which the other methods didn't calculate and may prefer. HSE06-D3(BJ), RPBE and rev-vdW-DF2 are less sure here. Its own record lists a doubt.", "r²SCAN+rVV10": -0.61, "HSE06-D3(BJ)": -0.42, "rev-vdW-DF2": -0.55, "RPBE": -0.23}, {"member": "NH₃", "note": "[surface] + NH₃ → [Fe with 1 NH₃]. HSE06-D3(BJ), RPBE and rev-vdW-DF2 are less sure here. Its own record lists a doubt.", "r²SCAN+rVV10": -1.09, "HSE06-D3(BJ)": -1.04, "rev-vdW-DF2": -0.95, "RPBE": -0.59}, {"member": "PMe₃", "note": "[surface] + PMe₃ → [Fe with 1 PMe₃]. PMe₃ is trimethylphosphine. HSE06-D3(BJ), RPBE and rev-vdW-DF2 are less sure here. Its own record lists a doubt.", "r²SCAN+rVV10": -1.35, "HSE06-D3(BJ)": -1.39, "rev-vdW-DF2": -1.22, "RPBE": -0.56}, {"member": "TMEDA", "note": "[surface] + TMEDA → [Fe with 1 TMEDA]. TMEDA is tetramethylethylenediamine. HSE06-D3(BJ), RPBE and rev-vdW-DF2 are less sure here. Its own record lists a doubt.", "r²SCAN+rVV10": -1.61, "HSE06-D3(BJ)": -1.59, "rev-vdW-DF2": -1.3, "RPBE": 0.1}, {"member": "en", "note": "[surface] + en → [Fe with 1 en]. en is ethylenediamine. HSE06-D3(BJ), RPBE and rev-vdW-DF2 are less sure here. Its own record lists a doubt.", "r²SCAN+rVV10": -1.86, "HSE06-D3(BJ)": -1.77, "rev-vdW-DF2": -1.66, "RPBE": -0.73}, {"member": "py", "note": "[surface] + pyridine → [Fe with 1 py]. py is pyridine. HSE06-D3(BJ), RPBE and rev-vdW-DF2 are less sure here. Its own record lists a doubt.", "r²SCAN+rVV10": -1.25, "HSE06-D3(BJ)": -1.23, "rev-vdW-DF2": -1.11, "RPBE": -0.51}], "agreement": {"margin": 0.03, "all methods but RPBE": {"on_each_member's_sign": {"agree": 7, "disagree": 0}, "on_each_pair's_order": {"agree": 21, "disagree": 0}}, "all methods": {"on_each_member's_sign": {"agree": 6, "disagree": 1}, "on_each_pair's_order": {"agree": 14, "disagree": 6, "too_close_to_tell": 1}}, "HSE06-D3(BJ) against r²SCAN+rVV10": {"on_each_member's_sign": {"agree": 7, "disagree": 0}, "on_each_pair's_order": {"agree": 21, "disagree": 0}, "mean_difference": 0.0514, "mean_absolute_difference_as_percent_of_the_mean_size": 5.1, "mean_absolute_difference_in_changes_between_members_as_percent_of_their_mean_size": 15.3}, "rev-vdW-DF2 against r²SCAN+rVV10": {"on_each_member's_sign": {"agree": 7, "disagree": 0}, "on_each_pair's_order": {"agree": 21, "disagree": 0}, "mean_difference": 0.157, "mean_absolute_difference_as_percent_of_the_mean_size": 12.8, "mean_absolute_difference_in_changes_between_members_as_percent_of_their_mean_size": 16.4}, "RPBE against r²SCAN+rVV10": {"on_each_member's_sign": {"agree": 6, "disagree": 1}, "on_each_pair's_order": {"agree": 14, "disagree": 6, "too_close_to_tell": 1}, "mean_difference": 0.823, "mean_absolute_difference_as_percent_of_the_mean_size": 67.1, "mean_absolute_difference_in_changes_between_members_as_percent_of_their_mean_size": 98.6}}}, {"quantity": "the energy for the atom to leave with its ligands, in eV", "methods_and_checks": ["A model of a step in thermal atomic layer etching. Materials and reagents are varied systematically, so this pair needn't be a known or workable etch. Each value is the energy of its equation's right side less the left, so a large positive one is a very unfavourable step. What isn't in square brackets is a gas. Each gas is the one written molecule, though some would condense or form dimers, as those of Al and Ga do strongly. Plane-wave PAW DFT, with no zero-point terms. Learned potentials proposed the structures, r²SCAN+rVV10 converged them, and any other method is a single point on those. RPBE has no dispersion term, so can put a state that dispersion binds, as it does a large adsorbed molecule, far too high. This sort of step hasn't been checked against measurements on surfaces. With two or more ligands on the atom, one search alone can miss a far lower form. "], "members": [{"member": "CH₃CN", "note": "[Fe with 1 CH₃CN] → [vacancy] + FeCl₂(CH₃CN). HSE06-D3(BJ), RPBE and rev-vdW-DF2 are less sure here. Its own record lists a doubt.", "r²SCAN+rVV10": 2.14, "HSE06-D3(BJ)": 3.36, "rev-vdW-DF2": 1.21, "RPBE": -0.25}, {"member": "CO", "note": "[Fe with 1 CO] → [vacancy] + FeCl₂(CO). In r²SCAN+rVV10 another spin of the surface lies within 0.3 eV, which the other methods didn't calculate and may prefer. HSE06-D3(BJ), RPBE and rev-vdW-DF2 are less sure here. Its own record lists a doubt.", "r²SCAN+rVV10": 2.07, "HSE06-D3(BJ)": 3.37, "rev-vdW-DF2": 1.1, "RPBE": -0.3}, {"member": "NH₃", "note": "[Fe with 1 NH₃] → [vacancy] + FeCl₂(NH₃). HSE06-D3(BJ), RPBE and rev-vdW-DF2 are less sure here. Its own record lists a doubt.", "r²SCAN+rVV10": 2.19, "HSE06-D3(BJ)": 3.38, "rev-vdW-DF2": 1.29, "RPBE": -0.14}, {"member": "PMe₃", "note": "[Fe with 1 PMe₃] → [vacancy] + FeCl₂(PMe₃). HSE06-D3(BJ), RPBE and rev-vdW-DF2 are less sure here. Its own record lists a doubt.", "r²SCAN+rVV10": 2.25, "HSE06-D3(BJ)": 3.52, "rev-vdW-DF2": 1.36, "RPBE": -0.32}, {"member": "TMEDA", "note": "[Fe with 1 TMEDA] → [vacancy] + FeCl₂(TMEDA). HSE06-D3(BJ), RPBE and rev-vdW-DF2 are less sure here. Its own record lists a doubt.", "r²SCAN+rVV10": 1.74, "HSE06-D3(BJ)": 2.96, "rev-vdW-DF2": 0.78, "RPBE": -1.24}, {"member": "en", "note": "[Fe with 1 en] → [vacancy] + FeCl₂(en). HSE06-D3(BJ), RPBE and rev-vdW-DF2 are less sure here. Its own record lists a doubt.", "r²SCAN+rVV10": 2.12, "HSE06-D3(BJ)": 3.26, "rev-vdW-DF2": 1.24, "RPBE": -0.52}, {"member": "py", "note": "[Fe with 1 py] → [vacancy] + FeCl₂(py). HSE06-D3(BJ), RPBE and rev-vdW-DF2 are less sure here. Its own record lists a doubt.", "r²SCAN+rVV10": 2.17, "HSE06-D3(BJ)": 3.38, "rev-vdW-DF2": 1.28, "RPBE": -0.29}], "agreement": {"margin": 0.03, "all methods but RPBE": {"on_each_member's_sign": {"agree": 7, "disagree": 0}, "on_each_pair's_order": {"agree": 13, "disagree": 1, "too_close_to_tell": 7}}, "all methods": {"on_each_member's_sign": {"agree": 0, "disagree": 7}, "on_each_pair's_order": {"agree": 9, "disagree": 4, "too_close_to_tell": 8}}, "HSE06-D3(BJ) against r²SCAN+rVV10": {"on_each_member's_sign": {"agree": 7, "disagree": 0}, "on_each_pair's_order": {"agree": 13, "disagree": 1, "too_close_to_tell": 7}, "mean_difference": 1.22, "mean_absolute_difference_as_percent_of_the_mean_size": 58.2, "mean_absolute_difference_in_changes_between_members_as_percent_of_their_mean_size": 35.7}, "rev-vdW-DF2 against r²SCAN+rVV10": {"on_each_member's_sign": {"agree": 7, "disagree": 0}, "on_each_pair's_order": {"agree": 18, "disagree": 0, "too_close_to_tell": 3}, "mean_difference": -0.917, "mean_absolute_difference_as_percent_of_the_mean_size": 43.7, "mean_absolute_difference_in_changes_between_members_as_percent_of_their_mean_size": 24.7}, "RPBE against r²SCAN+rVV10": {"on_each_member's_sign": {"agree": 0, "disagree": 7}, "on_each_pair's_order": {"agree": 12, "disagree": 3, "too_close_to_tell": 6}, "mean_difference": -2.53, "mean_absolute_difference_as_percent_of_the_mean_size": 120.8, "mean_absolute_difference_in_changes_between_members_as_percent_of_their_mean_size": 146.7}}}, {"quantity": "the energy of the whole removal from this site, in eV", "methods_and_checks": ["A model of a step in thermal atomic layer etching. Materials and reagents are varied systematically, so this pair needn't be a known or workable etch. Each value is the energy of its equation's right side less the left, so a large positive one is a very unfavourable step. What isn't in square brackets is a gas. Each gas is the one written molecule, though some would condense or form dimers, as those of Al and Ga do strongly. Plane-wave PAW DFT, with no zero-point terms. Learned potentials proposed the structures, r²SCAN+rVV10 converged them, and any other method is a single point on those. RPBE has no dispersion term, so can put a state that dispersion binds, as it does a large adsorbed molecule, far too high. This sort of step hasn't been checked against measurements on surfaces. With two or more ligands on the atom, one search alone can miss a far lower form. "], "members": [{"member": "CH₃CN", "note": "[surface] + CH₃CN → [vacancy] + FeCl₂(CH₃CN). HSE06-D3(BJ), RPBE and rev-vdW-DF2 are less sure here. Its own record lists a doubt.", "r²SCAN+rVV10": 1.33, "HSE06-D3(BJ)": 2.58, "rev-vdW-DF2": 0.52, "RPBE": -0.55}, {"member": "CO", "note": "[surface] + CO → [vacancy] + FeCl₂(CO). HSE06-D3(BJ), RPBE and rev-vdW-DF2 are less sure here. Its own record lists a doubt.", "r²SCAN+rVV10": 1.46, "HSE06-D3(BJ)": 2.95, "rev-vdW-DF2": 0.55, "RPBE": -0.53}, {"member": "NH₃", "note": "[surface] + NH₃ → [vacancy] + FeCl₂(NH₃). HSE06-D3(BJ), RPBE and rev-vdW-DF2 are less sure here. Its own record lists a doubt.", "r²SCAN+rVV10": 1.1, "HSE06-D3(BJ)": 2.34, "rev-vdW-DF2": 0.34, "RPBE": -0.73}, {"member": "PMe₃", "note": "[surface] + PMe₃ → [vacancy] + FeCl₂(PMe₃). HSE06-D3(BJ), RPBE and rev-vdW-DF2 are less sure here. Its own record lists a doubt.", "r²SCAN+rVV10": 0.9, "HSE06-D3(BJ)": 2.13, "rev-vdW-DF2": 0.14, "RPBE": -0.88}, {"member": "TMEDA", "note": "[surface] + TMEDA → [vacancy] + FeCl₂(TMEDA). HSE06-D3(BJ), RPBE and rev-vdW-DF2 are less sure here. Its own record lists a doubt.", "r²SCAN+rVV10": 0.13, "HSE06-D3(BJ)": 1.37, "rev-vdW-DF2": -0.53, "RPBE": -1.13}, {"member": "en", "note": "[surface] + en → [vacancy] + FeCl₂(en). HSE06-D3(BJ), RPBE and rev-vdW-DF2 are less sure here. Its own record lists a doubt.", "r²SCAN+rVV10": 0.26, "HSE06-D3(BJ)": 1.48, "rev-vdW-DF2": -0.42, "RPBE": -1.25}, {"member": "py", "note": "[surface] + pyridine → [vacancy] + FeCl₂(py). HSE06-D3(BJ), RPBE and rev-vdW-DF2 are less sure here. Its own record lists a doubt.", "r²SCAN+rVV10": 0.92, "HSE06-D3(BJ)": 2.15, "rev-vdW-DF2": 0.17, "RPBE": -0.79}], "agreement": {"margin": 0.03, "all methods but RPBE": {"on_each_member's_sign": {"agree": 5, "disagree": 2}, "on_each_pair's_order": {"agree": 19, "disagree": 0, "too_close_to_tell": 2}}, "all methods": {"on_each_member's_sign": {"agree": 0, "disagree": 7}, "on_each_pair's_order": {"agree": 18, "disagree": 1, "too_close_to_tell": 2}}, "HSE06-D3(BJ) against r²SCAN+rVV10": {"on_each_member's_sign": {"agree": 7, "disagree": 0}, "on_each_pair's_order": {"agree": 20, "disagree": 0, "too_close_to_tell": 1}, "mean_difference": 1.27, "mean_absolute_difference_as_percent_of_the_mean_size": 145.9, "mean_absolute_difference_in_changes_between_members_as_percent_of_their_mean_size": 13.6}, "rev-vdW-DF2 against r²SCAN+rVV10": {"on_each_member's_sign": {"agree": 5, "disagree": 2}, "on_each_pair's_order": {"agree": 19, "disagree": 0, "too_close_to_tell": 2}, "mean_difference": -0.761, "mean_absolute_difference_as_percent_of_the_mean_size": 87.4, "mean_absolute_difference_in_changes_between_members_as_percent_of_their_mean_size": 16.1}, "RPBE against r²SCAN+rVV10": {"on_each_member's_sign": {"agree": 0, "disagree": 7}, "on_each_pair's_order": {"agree": 18, "disagree": 1, "too_close_to_tell": 2}, "mean_difference": -1.71, "mean_absolute_difference_as_percent_of_the_mean_size": 196.1, "mean_absolute_difference_in_changes_between_members_as_percent_of_their_mean_size": 48.2}}}, {"quantity": "the energy of the whole removal from the bulk crystal, in eV", "methods_and_checks": ["A model of a step in thermal atomic layer etching. Materials and reagents are varied systematically, so this pair needn't be a known or workable etch. Each value is the energy of its equation's right side less the left, so a large positive one is a very unfavourable step. What isn't in square brackets is a gas. Each gas is the one written molecule, though some would condense or form dimers, as those of Al and Ga do strongly. Plane-wave PAW DFT, with no zero-point terms. Learned potentials proposed the structures, r²SCAN+rVV10 converged them, and any other method is a single point on those. RPBE has no dispersion term, so can put a state that dispersion binds, as it does a large adsorbed molecule, far too high. This sort of step hasn't been checked against measurements on surfaces. With two or more ligands on the atom, one search alone can miss a far lower form. "], "members": [{"member": "CH₃CN", "note": "[Fe's share of the crystal] + CH₃CN → FeCl₂(CH₃CN). Its own record lists a doubt.", "r²SCAN+rVV10": 1.07, "HSE06-D3(BJ)": 1.29, "rev-vdW-DF2": 0.89, "RPBE": -0.06}, {"member": "CO", "note": "[Fe's share of the crystal] + CO → FeCl₂(CO). Its own record lists a doubt.", "r²SCAN+rVV10": 1.2, "HSE06-D3(BJ)": 1.66, "rev-vdW-DF2": 0.92, "RPBE": -0.04}, {"member": "NH₃", "note": "[Fe's share of the crystal] + NH₃ → FeCl₂(NH₃). Its own record lists a doubt.", "r²SCAN+rVV10": 0.85, "HSE06-D3(BJ)": 1.04, "rev-vdW-DF2": 0.71, "RPBE": -0.24}, {"member": "PMe₃", "note": "[Fe's share of the crystal] + PMe₃ → FeCl₂(PMe₃). Its own record lists a doubt.", "r²SCAN+rVV10": 0.65, "HSE06-D3(BJ)": 0.84, "rev-vdW-DF2": 0.51, "RPBE": -0.39}, {"member": "TMEDA", "note": "[Fe's share of the crystal] + TMEDA → FeCl₂(TMEDA). Its own record lists a doubt.", "r²SCAN+rVV10": -0.13, "HSE06-D3(BJ)": 0.08, "rev-vdW-DF2": -0.16, "RPBE": -0.64}, {"member": "en", "note": "[Fe's share of the crystal] + en → FeCl₂(en). Its own record lists a doubt.", "r²SCAN+rVV10": 0.01, "HSE06-D3(BJ)": 0.19, "rev-vdW-DF2": -0.05, "RPBE": -0.76}, {"member": "py", "note": "[Fe's share of the crystal] + pyridine → FeCl₂(py). Its own record lists a doubt.", "r²SCAN+rVV10": 0.67, "HSE06-D3(BJ)": 0.86, "rev-vdW-DF2": 0.54, "RPBE": -0.3}], "agreement": {"margin": 0.03, "all methods but RPBE": {"on_each_member's_sign": {"agree": 5, "disagree": 2}, "on_each_pair's_order": {"agree": 19, "disagree": 0, "too_close_to_tell": 2}}, "all methods": {"on_each_member's_sign": {"agree": 0, "disagree": 7}, "on_each_pair's_order": {"agree": 18, "disagree": 1, "too_close_to_tell": 2}}, "HSE06-D3(BJ) against r²SCAN+rVV10": {"on_each_member's_sign": {"agree": 5, "disagree": 1, "too_close_to_tell": 1}, "on_each_pair's_order": {"agree": 20, "disagree": 0, "too_close_to_tell": 1}, "mean_difference": 0.234, "mean_absolute_difference_as_percent_of_the_mean_size": 35.8, "mean_absolute_difference_in_changes_between_members_as_percent_of_their_mean_size": 14.6}, "rev-vdW-DF2 against r²SCAN+rVV10": {"on_each_member's_sign": {"agree": 6, "disagree": 0, "too_close_to_tell": 1}, "on_each_pair's_order": {"agree": 19, "disagree": 0, "too_close_to_tell": 2}, "mean_difference": -0.137, "mean_absolute_difference_as_percent_of_the_mean_size": 21.0, "mean_absolute_difference_in_changes_between_members_as_percent_of_their_mean_size": 15.8}, "RPBE against r²SCAN+rVV10": {"on_each_member's_sign": {"agree": 1, "disagree": 5, "too_close_to_tell": 1}, "on_each_pair's_order": {"agree": 18, "disagree": 1, "too_close_to_tell": 2}, "mean_difference": -0.964, "mean_absolute_difference_as_percent_of_the_mean_size": 147.4, "mean_absolute_difference_in_changes_between_members_as_percent_of_their_mean_size": 48.0}}}]}